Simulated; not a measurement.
{"formula": "Ba3Sc2Ge4O14", "space_group": "C2", "property": "surface energy and band edges", "of": {"face": "(2 0 -1)", "terminations": ["ScO2, with O at 0.13 Å beneath it as cut", "O, with Ba at 0.18 Å beneath it as cut"]}, "method": {"name": "r²SCAN on a slab", "program": "dft"}, "notes": ["The cut parts a slightly buckled plane of atoms, and a face that ends in the whole plane can have very different values.", "The slab's two sides differ, so its energy and stress are their means, and any pair of numbers is in the order of the terminations.", "The slab is bare and stoichiometric. A learned potential (PET-OMat) chose its cut.", "The remaining notes are on the crystal's structure and ground state.", "The gap in r²SCAN is typically 20 to 30% too narrow, by our tests."], "caution": "Some of these results are doubtful; see the notes after them.", "values": {"mean_surface_energy_J_per_m2": null, "ionisation_energy_eV": null, "electron_affinity_eV": null}, "structure": {"cell": {"a": 15.1, "b": 8.331, "c": 5.438, "beta": 91.66}, "sites": [["Ba", "2a", 0, 0, 0], ["Ba", "4c", 0.209, 0.6665, 0.9862], ["Sc", "2a", 0, 0.4537, 0], ["Sc", "2b", 0, 0.6641, 0.5], ["Ge", "4c", 0.1258, 0.3338, 0.4705], ["Ge", "4c", 0.1683, 0.9588, 0.5112], ["O", "4c", 0.0612, 0.2683, 0.224], ["O", "4c", 0.0673, 0.6162, 0.199], ["O", "4c", 0.0881, 0.8417, 0.6478], ["O", "4c", 0.0917, 0.4733, 0.687], ["O", "4c", 0.1575, 0.156, 0.6421], ["O", "4c", 0.1746, 0.9543, 0.1981], ["O", "4c", 0.2288, 0.3985, 0.3406]], "relaxed_in": "r²SCAN", "starting_structure": "a guess, made by putting other elements into another crystal's structure, and relaxing or resizing it with learned potentials", "slab": {"atoms": 115, "thickness_A": 22.4, "surface_cell": {"a": 8.33, "b": 10.08, "gamma": 114.4}}}, "ground_state": {"method": "r²SCAN", "program": "dft", "energy_above_hull_meV_per_atom": 1, "magnetic_order": "none"}, "notes_on_the_results": {"notes": ["As cut, the slab has an electric field inside, from a polar cut or from charge that passes between its sides, and it wasn't relaxed. Another termination of this face needn't have one. Such a field tilts a slab's levels, and makes its energy depend on its thickness. So its figures are unreliable, and none is given as a value.", "The cut breaks 11.8 Ba–O (2.71 to 2.94 Å), 3.9 Sc–O (1.99 to 2.23 Å) and 1.3 Ge–O (1.74 Å) bonds per nm², besides 2.6 Ba–O (3.38 Å) contacts, for the two new faces together."], "on_the_method": {"known_error": "None applies, since it gives no value."}}, "run_times": {"this_property": ["The learned potential PET-OMat, first guess at the structure, which DFT may not use (23 atoms): 9 s on 4 vCPUs (Intel Xeon).", "The learned potential PET-OMat, screening and relaxations of candidate slabs, 5 runs (at most 128 atoms): from 1.9 min (1 face) to 14 min (14 faces) on 16 vCPUs (AMD EPYC), summing to 27 min.", "r²SCAN single point, 15 runs: from 11 s (69 atoms, 4 k-points, cell with vacuum) to 12 min (69 atoms, 49 k-points, cell with vacuum) on 16 vCPUs, summing to 43 min.", "r²SCAN single point, 5 runs (23 atoms): from 29 s (45 k-points) to 40 s (48 k-points) on 4 vCPUs (Intel Xeon), summing to 2.9 min.", "r²SCAN relaxation in a fixed cell, 4 runs (cell with vacuum): from 29 s (46 atoms, 6 k-points, 6 steps) to 3.2 min (69 atoms, 6 k-points, 11 steps) on 16 vCPUs, summing to 6.0 min.", "r²SCAN single point with band energies, 2 runs (cell with vacuum): 58 s (69 atoms, 12 k-points, bands at 22 k-points) and 2.0 min (115 atoms, 9 k-points, bands at 17 k-points) on 16 vCPUs (AMD EPYC).", "r²SCAN single point with band energies, 2 runs (23 atoms, bands at 1 k-point): 18 s (18 k-points) and 25 s (30 k-points) on 4 vCPUs (Intel Xeon).", "HSE06 single point with band energies (23 atoms, 18 k-points, bands at 1 k-point): 24 s on 16 vCPUs (Intel Xeon).", "HSE06 single point (69 atoms, 4 k-points, cell with vacuum): 83 s on 16 vCPUs (AMD EPYC).", "Together these used 22 vCPU-hours.", "These runs were for 5 cuts of its faces together."]}}